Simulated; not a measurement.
{"property": "cleavage", "host": "SrO", "host_structure": "rock-salt", "plane": "(1 1 1)", "series": ["The cleavage of rock-salt SrO", "The cleavage of rock-salt crystals on (1 1 1)"], "definition": "The work of separation is the energy to part the crystal at a cut, per unit area, and so is the sum of the two new faces' energies. The rigid one moves the two sides apart with no atom relaxed, and the traction is its slope with the opening. The cut is the one with the lowest relaxed work that was found in the plane's own cell, and the lowest work also counts any wider cell that was searched. Griffith's toughness is the stress intensity at which a sharp mode-I crack on this plane releases the lowest work, by anisotropic elasticity in plane strain. It is given as a range over the directions of the crack's front. It leaves out lattice trapping and plastic flow, so a ductile metal's real toughness is far higher. The z axis is the plane's normal, so a slab's upper face is (1 1 1).", "method": "r²SCAN in VASP 6.6.1 (a patched build), on 12 atoms that are 17.9 Å thick, in a cell of 3.65 × 3.65 Å at 60°, with about 12.5 Å of vacuum once they're apart. The learned potential PET-MAD ranked 1 cut of the plane's own cell, and searched the lowest for other forms, in 58 relaxations from shakes and bursts of heat. It searched 1 doubled cell and the 2×2 one likewise, for reconstructions and stepped cuts, in 2740 more. r²SCAN then relaxed the starts that are listed, and every value and structure here is DFT's. No atom was added or removed, and a reconstruction of a longer period would be missed. Forms in which N or O pairs as in a molecule were left out, where there was any other. Proposed forms in which a layer peels off were left out, since in a metastable crystal they begin another phase. So were clean faces on which the search's heat or hard shakes had put an atom on another element's site, or sunk one metal below another, which takes diffusion. The slab's middle, with 4 of its atoms, was held as in the crystal. The rest was relaxed on 16 k-points, and the energy is on 48 k-points, with Gaussian smearing of 0.07 eV and, where its faces differ, a dipole correction. A relaxation had that only if the slab has a gap and its two vacuum levels differ by over 1 eV. The closed cell has the same points in the plane, and its cut was opened by lengthening its third vector. All values are from plane waves to 600 eV and the PAW datasets Sr_sv_GW and O_GW_new. Stresses were corrected for the basis's Pulay stress. Moments, parallel on each face, were tried on the atoms that lose bonds, in the rigid cut and in any low slab with a gap under 0.6 eV. A magnetic state is given if it's over 4 meV lower, so where moments are just setting in, a traction can be too high by a few per cent of the peak. PBEsol and r²SCAN+rVV10 repeated the key energies, and the traction at r²SCAN's peak, as single points on its structures, strained to their own lattices, but for r²SCAN+rVV10, which is on r²SCAN's. HSE06 repeated the relaxed work on the unstrained structures and 16 k-points, with r²SCAN's change to the finer mesh added. The other functionals had the starting moments of r²SCAN's magnetic states, and tried no others. Bader's charges are from critic2. Neighbours are listed out to 3.15 Å, or to 1.22 times the nearest one's distance if that is more, and gaps are those on the k-mesh. There is no spin–orbit coupling, zero-point motion or temperature.", "known_errors": "On the cases calculated so far, the main method missed its check against published measurements, most of them taken from abstracts or at second hand: Griffith's toughness was off by 31% (0.18 MPa√m) at the median of 37 measured planes of brittle crystals, and too low in 25, and the order was right in 92% of the pairs whose measurements differ by over 30%. The plane of lowest toughness was one that is seen to cleave most readily in 36 of 47 crystals. In a sample of planes, a finer k-mesh or a thicker slab moved the work by under 1%, but by 3% where a face reconstructs deeply. Single points in a second code, our DFT code, on the same structures gave most works within 2%, and all within about 4%. With dispersion a slab still attracts its images: twice the vacuum raised such functionals' works by up to 0.013 J/m², which is 3% of a layered crystal's. A harder search of the wider cells was then added wherever a wider form competes, except in metallic elements, but such a plane may have a still lower one. The traction is that of the cut of the lowest rigid work, and on the learned potential another cut's peak is over 10% lower in 4% of planes.", "doubts": ["Some of these results are doubtful; see the notes after them."], "rigid_work_of_separation_J_per_m2": {"r2SCAN": 7.9, "PBEsol": 7.61, "r2SCAN+rVV10": 8.15}, "relaxed_work_of_separation_J_per_m2": {"r2SCAN": 6.88, "PBEsol": 6.88, "r2SCAN+rVV10": 7.14, "HSE06": 6.61}, "relaxed_work_of_separation_in_a_wider_cell_J_per_m2": {"r2SCAN": 2.65, "PBEsol": 2.46, "r2SCAN+rVV10": 2.97, "HSE06": 2.43}, "agreement_on_the_lowest_work": "The methods span 0.54 J/m², or 21% of their mean size.", "peak_traction_GPa": {"r2SCAN": 42.2, "PBEsol": 40.3, "r2SCAN+rVV10": 42.7}, "agreement_on_the_traction": "The methods span 2.4 GPa, or 6% of their mean size.", "opening_at_the_peak_r2SCAN_ang": 0.98, "Griffith_toughness_r2SCAN_MPa_sqrt_m": [0.64, 0.64], "stiffness_along_the_normal_r2SCAN_GPa": 168, "cut": {"bonds_broken_in_the_cell": "3 Sr–O of 2.58 Å", "outermost_atoms": "1 Sr on the upper face and 1 O on the lower", "gap_between_its_atomic_planes_ang": 1.49, "bonds_broken_per_nm2": 26.0, "rigid_work_per_broken_bond_r2SCAN_eV": 1.89}, "perfect_crystal_r2SCAN": {"space_group": "Fm-3m (225)", "conventional_cell_to_which_the_indices_refer": {"a_ang": 5.159}, "gap_eV": 3.8, "atoms": [{"element": "O", "neighbours_ang": "6 Sr at 2.580", "bader_charge_e": -1.52}, {"element": "Sr", "neighbours_ang": "6 O at 2.580", "bader_charge_e": 1.52}]}, "rigid_opening_r2SCAN": {"columns": ["opening_ang", "energy_J_per_m2", "traction_GPa", "gap_eV", "largest_moment_muB"], "rows": ["0 | 0.0 | 0.0 | 3.8 | –", "0.15 | 0.097 | 12.6 | 3.61 | –", "0.3 | 0.366 | 22.9 | 3.17 | –", "0.45 | 0.773 | 30.9 | 2.62 | –", "0.6 | 1.282 | 36.6 | 2.05 | –", "0.8 | 2.063 | 41.0 | 1.31 | –", "0.98 | 2.815 | 42.2 | 0.73 | –", "1.05 | 3.11 | 42.0 | 0.53 | –", "1.4 | 4.509 | 36.4 | 0.0 | –", "1.9 | 5.9 | 20.6 | 0.0 | 0.42", "2.6 | 6.837 | 8.3 | 0.0 | 0.6", "3.6 | 7.4 | 2.65 | 0.0 | 0.71", "apart | 7.901 | – | 0.0 | 0.83"]}, "starts_on_the_coarser_mesh_r2SCAN": [{"start": "the rigid cut", "work_J_per_m2": 7.53}, {"start": "a trial of moments", "work_J_per_m2": 6.88, "ended": "as the one given"}, {"start": "a shake of the best", "work_J_per_m2": 6.88}, {"start": "the potential's lowest", "cells": 4, "cut": "another, which is stepped", "work_J_per_m2": 2.65, "ended": "as the one given"}, {"start": "the potential's lowest", "cells": 2, "cut": "another, which is stepped", "work_J_per_m2": 2.79}, {"start": "the potential's lowest", "cells": 2, "work_J_per_m2": 6.04}, {"start": "a shake of the best", "cells": 4, "cut": "another, which is stepped", "work_J_per_m2": 2.65}], "relaxed_slab_r2SCAN": {"slab_gap_eV": 0.0, "work_function_eV": {"upper_face": 3.64, "lower_face": 6.3}, "moment_muB_per_cell": 1.29, "outermost_atoms_of_the_upper_face": [{"element": "Sr", "depth_ang": 0.0, "moved_outwards_ang": 0.05, "moved_sideways_ang": 0.0, "neighbours_ang": "3 O at 2.542", "bader_charge_e": 0.87, "moment_muB": 0.1}, {"element": "O", "depth_ang": 1.42, "moved_outwards_ang": 0.12, "moved_sideways_ang": 0.0, "neighbours_ang": "3 Sr at 2.542, 3 Sr at 2.648", "bader_charge_e": -1.55, "moment_muB": 0.02}], "outermost_atoms_of_the_lower_face": [{"element": "O", "depth_ang": 0.0, "moved_outwards_ang": -0.29, "moved_sideways_ang": 0.0, "neighbours_ang": "3 Sr at 2.373", "bader_charge_e": -0.89, "moment_muB": 0.7}, {"element": "Sr", "depth_ang": 1.09, "moved_outwards_ang": 0.11, "moved_sideways_ang": 0.0, "neighbours_ang": "3 O at 2.373, 3 O at 2.657", "bader_charge_e": 1.56, "moment_muB": 0.01}], "structure": {"cell_ang": [[3.648, 0.0, 0.0], [1.824, 3.159, 0.0], [0.0, 0.0, 28.9]], "atoms_ang": ["O -1.824 -1.053 6.540", "Sr 1.824 1.053 7.633", "O 0.000 0.000 9.253", "Sr 3.648 2.106 10.634", "O 1.824 1.053 12.207", "Sr 5.472 3.159 13.697", "O 3.648 2.106 15.186", "Sr 7.296 4.213 16.676", "O 5.472 3.159 18.275", "Sr 9.121 5.266 19.659", "O 7.296 4.213 21.263", "Sr 10.945 6.319 22.686"]}}, "slab_in_the_wider_cell_r2SCAN": {"cell": "7.30 × 7.30 Å at 60°", "sort": "a stepped cut, which shares the atoms otherwise between the sides", "slab_gap_eV": 2.28, "ionisation_energy_of_the_highest_filled_level_which_may_be_a_surface_state_eV": {"upper_face": 2.77, "lower_face": 4.52}, "outermost_atoms_of_the_upper_face": [{"element": "Sr", "depth_ang": 0.0, "neighbours_ang": "3 O at 2.309", "bader_charge_e": 1.48}, {"element": "O", "depth_ang": 1.33, "neighbours_ang": "1 Sr at 2.309, 2 Sr at 2.432, 1 Sr at 2.469", "bader_charge_e": -1.51}, {"element": "Sr", "depth_ang": 2.16, "neighbours_ang": "3 O at 2.469, 3 O at 2.918", "bader_charge_e": 1.57}], "outermost_atoms_of_the_lower_face": [{"element": "O", "depth_ang": 0.0, "neighbours_ang": "3 Sr at 2.296", "bader_charge_e": -1.51}, {"element": "Sr", "depth_ang": 1.21, "neighbours_ang": "1 O at 2.296, 2 O at 2.419, 1 O at 2.539", "bader_charge_e": 1.49}, {"element": "O", "depth_ang": 2.36, "neighbours_ang": "3 Sr at 2.539, 3 Sr at 2.698", "bader_charge_e": -1.54}], "structure": {"cell_ang": [[7.296, 0.0, 0.0], [3.648, 6.319, 0.0], [0.0, 0.0, 31.9]], "atoms_ang": ["O -1.823 -1.054 6.676", "O 1.825 3.308 9.314", "O 3.778 -0.075 9.314", "O 5.473 3.159 9.039", "Sr 3.612 2.085 10.670", "Sr 3.513 4.291 7.888", "Sr 5.473 0.896 7.888", "Sr 7.433 4.291 7.888", "O -0.128 -0.075 9.314", "O 3.678 4.195 12.220", "O 5.473 1.086 12.220", "O 7.268 4.195 12.220", "Sr 5.473 3.159 13.697", "Sr 5.473 5.307 10.670", "Sr 7.334 2.085 10.670", "Sr 9.121 5.265 10.859", "O 1.825 1.053 12.166", "O 5.473 5.265 15.186", "O 7.297 2.106 15.186", "O 9.121 5.265 15.186", "Sr 7.297 4.212 16.676", "Sr 7.297 6.319 13.697", "Sr 9.121 3.159 13.697", "Sr 10.945 6.319 13.697", "O 3.649 2.106 15.186", "O 7.297 6.319 18.165", "O 9.121 3.159 18.165", "O 10.945 6.319 18.165", "Sr 9.121 5.265 19.632", "Sr 9.121 7.372 16.676", "Sr 10.945 4.212 16.676", "Sr 12.769 7.372 16.676", "O 5.473 3.159 18.165", "O 9.121 7.331 21.148", "O 10.910 4.233 21.148", "O 12.769 7.372 21.097", "Sr 11.009 6.355 22.515", "Sr 10.911 8.445 19.663", "Sr 12.769 5.226 19.663", "Sr 14.628 8.445 19.663", "O 7.332 4.233 21.148", "O 11.136 8.315 23.950", "O 12.769 5.486 23.950", "O 14.403 8.315 23.950", "Sr 12.769 7.372 25.283", "Sr 12.769 9.405 22.515", "Sr 14.530 6.355 22.515", "Sr 16.418 9.478 23.125"]}}, "notes_on_the_results": {"doubts": ["The narrow slab's relaxation reaches its held middle, whose bonds changed by up to 2.5% and whose forces reach 1.3 eV/Å. So a thicker slab may give a lower work.", "The narrow slab relaxed without the dipole correction, though its faces' levels differ by 2.7 eV. With it its ions would move a little, and those levels with them.", "The cut's two faces differ, and charge or a field can pass between them through so thin a slab. The work may then depend on its thickness. The rigid cut has no gap, as is usual for a polar cut, whose work may be much lower with a stepped cut in a larger cell than was searched.", "HSE06 ended with another total moment than r²SCAN's, so its value may be another state's."]}, "run_times": ["r²SCAN relaxation of the crystal, in VASP (2 atoms): 102 s on 16 vCPUs (Intel Xeon).", "a search of cuts and their faces on the learned potential PET-MAD (12 atoms): 141 s on 16 vCPUs (Intel Xeon).", "r²SCAN relaxation of a slab, in VASP, 5 runs (12 to 24 atoms): 802 to 4,056 s each on 16 vCPUs (AMD EPYC, Intel Xeon).", "r²SCAN relaxation of a slab, from a shake, in VASP (12 atoms): 1,826 s on 16 vCPUs (AMD EPYC).", "r²SCAN single point of the closed cell, in VASP, 2 runs (12 atoms): 36 to 47 s each on 16 vCPUs (AMD EPYC).", "r²SCAN single point of a slab, in VASP, 3 runs (12 atoms): 1,284 to 2,767 s each on 16 vCPUs (AMD EPYC, Intel Xeon).", "r²SCAN single point of a partly opened cut, in VASP, 11 runs (12 atoms): 65 to 456 s each on 16 vCPUs (AMD EPYC, Intel Xeon).", "PBEsol relaxation of the crystal, in VASP (2 atoms): 21 s on 16 vCPUs (AMD EPYC).", "PBEsol single point of the closed cell, in VASP (12 atoms): 33 s on 16 vCPUs (AMD EPYC).", "PBEsol single point of a slab, in VASP, 2 runs (12 atoms): 1,291 to 2,871 s each on 16 vCPUs (AMD EPYC).", "PBEsol single point of a partly opened cut, in VASP (12 atoms): 65 s on 16 vCPUs (AMD EPYC).", "r²SCAN+rVV10 single point of the closed cell, in VASP (12 atoms): 57 s on 16 vCPUs (AMD EPYC).", "r²SCAN+rVV10 single point of a slab, in VASP, 2 runs (12 atoms): 2,522 to 4,067 s each on 16 vCPUs (AMD EPYC, Intel Xeon).", "r²SCAN+rVV10 single point of a partly opened cut, in VASP (12 atoms): 92 s on 16 vCPUs (Intel Xeon).", "HSE06 single point of the closed cell, in VASP (12 atoms): 300 s on 32 vCPUs (Intel Xeon).", "HSE06 single point of a slab, in VASP, 3 runs (12 to 48 atoms): 3,274 to 22,293 s each on 32 vCPUs (AMD EPYC).", "a search of faces in a wider cell on the learned potential PET-MAD, 4 runs (24 to 48 atoms): 535 to 4,701 s each on 16 vCPUs (AMD EPYC).", "r²SCAN relaxation of a slab, in VASP, 5 runs (48 atoms): 1,012 to 21,211 s each on 32 vCPUs (AMD EPYC, Intel Xeon).", "r²SCAN trial of moments, in VASP, 2 runs (24 atoms): 954 to 1,149 s each on 16 vCPUs (AMD EPYC).", "r²SCAN relaxation of a slab, from a shake, in VASP (48 atoms): 4,071 s on 32 vCPUs (AMD EPYC).", "r²SCAN single point of a slab, in VASP, 5 runs (48 atoms): 484 to 16,350 s each on 32 vCPUs (AMD EPYC, Intel Xeon).", "PBEsol single point of a slab, in VASP, 2 runs (48 atoms): 636 to 2,907 s each on 32 vCPUs (AMD EPYC).", "r²SCAN+rVV10 single point of a slab, in VASP, 2 runs (48 atoms): 564 to 13,587 s each on 32 vCPUs (AMD EPYC).", "r²SCAN phonons and stiffness of the unstrained crystal, in VASP (32 atoms): 360 s on 32 vCPUs (AMD EPYC)."]}